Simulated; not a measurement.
{"formula": "HgSb2Se4", "space_group": "C2/m", "property": "orbital make-up of the electronic states", "method": {"name": "r²SCAN+rVV10, with Löwdin's projections of the states", "program": "our DFT code", "known_error": "In our tests on 61 crystals, our DFT code and VASP agreed within 0.05 eV on a centre and 1 point on a share nine times in ten, but another choice of orbitals often changes a share by 10 to 60% of itself, and typically moves a centre by 0.1 eV, or by 0.3 for an early metal's d and 0.7 for a metal's p."}, "notes": ["Our DFT code projects the states on free atoms' orbitals, made orthogonal by Löwdin's method, and our own script averages over energy, so counts and shares are approximate.", "A shell's centre is the mean energy of the middle 80% of its filled states, over all its element's atoms, and its marks are the means around their 10% and 90% points. Its count includes its share of the bonds, so a formally empty shell has one too.", "Energies are from the valence-band top, and states are counted down to −17 eV. A shell may have gaps between its marks, so its centre is a mean and needn't be a level. Weight in a distant band can pull a mark far out, and the centre too.", "The shares of the highest filled and the lowest empty state are means over any states that are degenerate with them. Those within 0.3 eV can differ, since a flatter band nearby can outweigh that state.", "The rest of the states lies in shells that aren't named, such as most elements' outer s, or in no orbital, as between the atoms. Most metals' empty p shells aren't projected on, so their neighbours' counts and shares take in part of that weight.", "These states are calculated without spin–orbit coupling, which would split Hg 5d, Sb 5p and Se 4p.", "The remaining notes are on the crystal's structure and ground state.", "Without spin–orbit coupling, a narrow gap in r²SCAN+rVV10 of a compound of Sb, Te, Hg or Tl can be too wide as well as too narrow."], "structure": {"cell": {"a": 14.881, "b": 4.094, "c": 14.392, "beta": 117.12}, "sites": [["Hg", "2a", 0, 0, 0], ["Hg", "2c", 0, 0, 0.5], ["Sb", "4i", 0.2321, 0, 0.3724], ["Sb", "4i", 0.3471, 0, 0.13], ["Se", "4i", 0.0043, 0, 0.8287], ["Se", "4i", 0.1548, 0, 0.6701], ["Se", "4i", 0.31, 0, 0.9342], ["Se", "4i", 0.3697, 0, 0.5685]], "relaxed_in": "r²SCAN+rVV10", "starting_structure": "a guess, made by putting other elements into another crystal's structure, and relaxing or resizing it with learned potentials"}, "values": {"filled_shells": {"Hg 5d": {"electrons_per_atom": 9.9, "centre_eV": -6.81, "lower_mark_eV": -7.2, "upper_mark_eV": -6.1}, "Sb 5s": {"electrons_per_atom": 1.9, "centre_eV": -8.2, "lower_mark_eV": -12.2, "upper_mark_eV": -1.2}, "Sb 5p": {"electrons_per_atom": 2.5, "centre_eV": null, "lower_mark_eV": null, "upper_mark_eV": -1.6}, "Se 4p": {"electrons_per_atom": 4.6, "centre_eV": -2.48, "lower_mark_eV": -5.9, "upper_mark_eV": -0.6}}, "shares_within_0.3_eV_of_the_valence_band_top_percent": {"Se 4p": 76, "Sb 5s": 14, "Sb 5p": 5, "Hg 5d": 2, "the rest": 3}, "shares_within_0.3_eV_of_the_conduction_band_bottom_percent": {"Sb 5p": 47, "Se 4p": 28, "Sb 5s": 3, "Hg 5d": 1, "the rest": 20}, "shares_of_the_highest_filled_state_percent": {"Se 4p": 73, "Sb 5s": 11, "Sb 5p": 7, "Hg 5d": 3, "the rest": 6}, "shares_of_the_lowest_empty_state_percent": {"Sb 5p": 50, "Se 4p": 24, "Sb 5s": 3, "Hg 5d": 1, "the rest": 21}}, "ground_state": {"method": "r²SCAN+rVV10", "program": "our DFT code", "energy_above_hull_meV_per_atom": 1, "magnetic_order": "none"}, "notes_on_the_results": {"notes": ["Part of Sb 5p lies far down, among the s bands, which pull its lower mark down to −10.9 eV, and can pull its centre too, which comes out at −3.87 eV, so neither is given as a value."]}, "run_times": {"this_property": ["Our DFT code, r²SCAN+rVV10 single point with density of states (14 atoms, 8×8×8 k-mesh, 14×14×14 k-mesh for the density of states): 12 min on 16 vCPUs (Intel Xeon)."]}}